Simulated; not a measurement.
{"property": "segregation of a dopant, solute or vacancy to a planar fault", "host": "InP", "host_structure": "zinc-blende", "fault": "intrinsic stacking fault on (1 1 1)", "guest": "Ti on a site of In, at a charge of +1", "series": ["Guests on sites of In at the intrinsic stacking fault on (1 1 1) in zinc-blende InP"], "definition": "A segregation energy is that of the cell with the guest at a site, less that with it at the reference, 13.3 Å from the fault's middle. A negative one means that the fault binds the guest. The cell has a uniform background of opposite charge, and no free carriers. The record is for this charge alone, which needn't be the stable one. The fault is polar: in r²SCAN an electron's potential energy steps by +0.033 eV across it, as the height rises towards the cation face. So a positive guest lies 0.033 eV higher anywhere below the fault, until free carriers screen the step. Its energies are shifted to count from the crystal on the other side, with the repeated cell's own field taken out. Every method takes r²SCAN's step, so they agree more than they otherwise would. ", "method": "r²SCAN in VASP 6.6.1, with plane waves and PAW, in a fixed periodic cell of 192 sites, in which the faults lie 27 Å apart and the guest 14.6 Å from its images. The learned potential PET-MAD, which knows no charge, relaxed 20 starts, with the guest or its neighbours pushed off each site. r²SCAN relaxed every atom, from each ideal site, shaken and without symmetry. It took the PAW files P, In and Ti_sv, and our own optimiser moved the atoms. Any Bader charges are critic2's, on VASP's grid, and any moments are within the PAW spheres. The plane waves had a cutoff of 350 eV, with Gaussian smearing of 0.01 eV, and energies are taken to zero width. The k-mesh was 2×2×1, shifted off Γ. Each final structure was run with and without spin, unless it had closed shells and a gap of over 0.4 eV, and the lower state kept. HSE06 and PBEsol repeated the main sites as single points on r²SCAN's structures, at 350 and 350 eV. The structures were scaled by 0.998 for PBEsol, which brings the pure host to that functional's own volume. HSE06 began from r²SCAN's spin, at the one k-point (¼, ¼, ¼) and with a coarser grid for the orbitals, and its energies add r²SCAN's change from those to its own mesh and grid. There is no spin–orbit coupling, and no vibration or temperature. Neighbours are listed out to 3.14 Å, or to 1.22 times the nearest one's distance if that is more. The clean fault's and the perfect crystal's values are from smaller cells, with their own meshes and cutoffs. VASP's warning BRMIX is harmless where it comes from starting a charged cell with neutral atoms' densities.", "known_errors": "No segregation energy has been checked against a measurement. Wider or longer cells moved ten guests' energies by 0.003 eV (3%) on average, and at most by 0.019. A search with about three times the starts, and harder shakes, changed one of 32 cases drawn at random by over 0.01 eV: an interstitial H, by 0.08. None of those guests had a lone pair. Any checks and tests that are quoted were made in another program, our DFT code, on like cells. On 33 cases in semiconductors, the two programs' segregation energies differed on average by 0.005 eV (2%) in r²SCAN and 0.004 (2%) in HSE06, and at most by 0.04 of 1.5 eV.", "segregation_energy_on_the_site_nearest_the_fault's_middle_eV": {"r2SCAN": -0.027, "HSE06": -0.028, "PBEsol": -0.036}, "agreement": "The methods agree on the sign. They span 0.009, or 30% of their mean size.", "sites": [{"height_ang": 0.43, "segregation_energy_eV": {"r2SCAN": -0.027, "HSE06": -0.028, "PBEsol": -0.036}, "r2SCAN": {"without_the_guest": {"stacking": "hexagonal", "neighbours_ang": "3 P at 2.576, 1 P at 2.581"}, "neighbours_ang": "1 P at 2.412, 3 P at 2.423", "move_off_the_site_ang": 0.01, "bader_charge_e": 1.6, "gap_on_a_mesh_that_misses_the_band_edges_eV": 1.07}}, {"height_ang": -3.01, "segregation_energy_eV": {"r2SCAN": -0.011, "HSE06": -0.01, "PBEsol": -0.02}, "r2SCAN": {"without_the_guest": {"stacking": "hexagonal", "neighbours_ang": "3 P at 2.576, 1 P at 2.581"}, "neighbours_ang": "1 P at 2.409, 3 P at 2.422", "move_off_the_site_ang": 0.01, "bader_charge_e": 1.6, "gap_on_a_mesh_that_misses_the_band_edges_eV": 1.06}}, {"height_ang": 3.87, "segregation_energy_eV": {"r2SCAN": -0.003}, "r2SCAN": {"without_the_guest": {"stacking": "cubic", "neighbours_ang": "4 P at 2.574"}, "neighbours_ang": "4 P at 2.419", "move_off_the_site_ang": 0.02, "bader_charge_e": 1.6, "gap_on_a_mesh_that_misses_the_band_edges_eV": 1.03}}, {"height_ang": 10.73, "segregation_energy_eV": {"r2SCAN": 0.001}, "r2SCAN": {"without_the_guest": {"stacking": "cubic", "neighbours_ang": "4 P at 2.575"}, "neighbours_ang": "1 P at 2.414, 3 P at 2.420", "move_off_the_site_ang": 0.01, "bader_charge_e": 1.6, "gap_on_a_mesh_that_misses_the_band_edges_eV": 1.0}}, {"height_ang": -13.32, "role": "the reference", "stands_at_eV": 0.032, "r2SCAN": {"without_the_guest": {"stacking": "cubic", "neighbours_ang": "4 P at 2.575"}, "neighbours_ang": "4 P at 2.418", "move_off_the_site_ang": 0.0, "bader_charge_e": 1.6, "gap_on_a_mesh_that_misses_the_band_edges_eV": 0.98}}], "clean_fault_r2SCAN": {"energy_mJ_per_m2": 17.8, "expansion_along_the_normal_ang": 0.016, "volume_for_each_site_ang3": 26.3}, "perfect_crystal_r2SCAN": {"space_group": "F-43m (216)", "unstrained_cell_to_which_the_indices_refer": {"a_ang": 5.946, "b_ang": 5.946, "c_ang": 5.946, "alpha": 90.0, "beta": 90.0, "gamma": 90.0}, "bulk_modulus_at_fixed_shape_and_sites_GPa": 70, "unstrained_gap_on_its_own_denser_mesh_eV": 0.94}, "structures_r2SCAN": {"about": "The atoms are those nearest the guest, in Å from it, with z along the fault's normal.", "cell_ang": [[12.614, -7.283, 0.0], [0.0, 14.566, 0.0], [0.0, 0.0, 27.482]], "at_a_height_of_0.43_ang": ["Ti 0.000 0.000 0.000", "P 0.001 0.000 2.412", "P -1.981 -1.144 -0.799", "P 0.001 2.287 -0.799", "P 1.981 -1.143 -0.799", "In -2.086 -1.205 -3.428", "In 0.001 2.409 -3.428", "In 2.087 -1.204 -3.428", "In -2.080 -3.641 0.021", "In 2.082 -3.641 0.021", "In -4.193 0.019 0.021", "In -2.112 3.623 0.021", "In 2.114 3.623 0.020", "In 4.195 0.019 0.020", "In -2.105 -1.216 3.424", "In 0.001 2.432 3.424", "In 2.107 -1.216 3.424", "P 0.001 0.000 -4.315"], "at_the_reference": ["Ti 0.000 0.000 0.000", "P 0.000 0.000 2.416", "P 1.977 1.142 -0.801", "P 0.000 -2.282 -0.802", "P -1.977 1.141 -0.802", "In 2.080 1.202 -3.429", "In 0.000 -2.401 -3.429", "In -2.080 1.202 -3.430", "In -2.106 -1.216 3.413", "In 2.081 3.639 0.014", "In 4.192 -0.017 0.014", "In -2.111 -3.621 0.013", "In 2.107 -1.216 3.413", "In 2.111 -3.622 0.013", "In -4.192 -0.017 0.013", "In 0.000 2.433 3.413", "In -2.081 3.639 0.013"]}, "run_times": ["r²SCAN relaxation of the perfect crystal, in VASP (2 atoms): 128 s on 16 vCPUs (AMD EPYC).", "r²SCAN relaxation of a fault, with single points of it and of the perfect crystal, in VASP, 2 runs (16 to 28 atoms): 157 to 460 s each on 32 vCPUs (AMD EPYC).", "a search of a guest's sites and forms on the learned potential PET-MAD (192 atoms): 82 s on 16 vCPUs (Intel Xeon).", "r²SCAN runs of the wide cell without a guest, in VASP, 2 runs (192 atoms): 587 to 2,124 s each on 32 vCPUs (AMD EPYC).", "r²SCAN relaxation and single point of a guest at one site, in VASP, 5 runs (192 atoms): 2,011 to 3,916 s each on 32 vCPUs (AMD EPYC, Intel Xeon).", "HSE06 single points on r²SCAN's structures, in VASP, 3 runs (192 atoms): 3,168 to 3,417 s each on 32 vCPUs (AMD EPYC).", "PBEsol search for the perfect crystal's volume, in VASP (2 atoms): 20 s on 16 vCPUs (AMD EPYC).", "PBEsol single points on r²SCAN's structures, in VASP, 3 runs (192 atoms): 489 to 763 s each on 32 vCPUs (AMD EPYC)."]}